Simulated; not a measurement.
{"formula": "PdSb2F12", "space_group": "P-1", "property": "infrared spectrum", "method": {"name": "r²SCAN+rVV10, from the harmonic vibrations at Γ and the Born charges, with the response to a field in r²SCAN", "program": "dft", "known_error": "In our tests of r²SCAN on 200 measured infrared and Raman lines of 41 crystals, half of the frequencies were within 1.6% and nine in ten within 7%, soft ones worst, but no intensity was compared with a measurement."}, "notes": ["By symmetry, the optical modes are 21Ag, seen in Raman spectra alone; and 21Au, seen in infrared spectra alone.", "Only a few kinds of bond are examined in naming a mode's motion, so it may also stretch others.", "The lines are at their harmonic, transverse frequencies. Stability away from Γ wasn't calculated. Intensities are areas, averaged over directions and for a mole of the formula as it's written. A relative one has the largest as 100, and is null where symmetry forbids the line. Only the main shares of the kinetic energy are given.", "The values leave out spin–orbit coupling."], "caution": "Some of these results are doubtful; see the notes after them.", "values": {"infrared_active_lines": 21, "strongest_line_cm-1": 487, "its_intensity_km_per_mol": 508, "total_intensity_km_per_mol": 2895, "highest_polar_longitudinal_frequency_cm-1": 718, "lines": [{"frequency_cm-1": 67, "symmetry": "Ag", "relative_intensity": null, "raman_active": true, "kinetic_energy": "Sb 57%, F 43%"}, {"frequency_cm-1": 71, "symmetry": "Ag", "relative_intensity": null, "raman_active": true, "kinetic_energy": "F 54%, Sb 46%"}, {"frequency_cm-1": 77, "symmetry": "Au", "relative_intensity": 1, "raman_active": false, "kinetic_energy": "F 78%, Pd 19%"}, {"frequency_cm-1": 88, "symmetry": "Ag", "relative_intensity": null, "raman_active": true, "kinetic_energy": "F 61%, Sb 39%"}, {"frequency_cm-1": 102, "symmetry": "Au", "relative_intensity": 1, "raman_active": false, "kinetic_energy": "F 85%"}, {"frequency_cm-1": 104, "symmetry": "Ag", "relative_intensity": null, "raman_active": true, "kinetic_energy": "F 91%"}, {"frequency_cm-1": 119, "symmetry": "Ag", "relative_intensity": null, "raman_active": true, "kinetic_energy": "F 96%"}, {"frequency_cm-1": 123, "symmetry": "Au", "relative_intensity": 0, "raman_active": false, "kinetic_energy": "F 93%"}, {"frequency_cm-1": 139, "symmetry": "Au", "relative_intensity": 0, "raman_active": false, "kinetic_energy": "Pd 67%, F 23%"}, {"frequency_cm-1": 151, "symmetry": "Au", "relative_intensity": 2, "raman_active": false, "kinetic_energy": "F 80%, Pd 17%"}, {"frequency_cm-1": 156, "symmetry": "Ag", "relative_intensity": null, "raman_active": true, "kinetic_energy": "F 93%"}, {"frequency_cm-1": 179, "symmetry": "Ag", "relative_intensity": null, "raman_active": true, "kinetic_energy": "F 94%"}, {"frequency_cm-1": 186, "symmetry": "Au", "relative_intensity": 11, "raman_active": false, "kinetic_energy": "F 73%, Pd 24%"}, {"frequency_cm-1": 195, "symmetry": "Au", "relative_intensity": 6, "raman_active": false, "kinetic_energy": "F 79%"}, {"frequency_cm-1": 200, "symmetry": "Ag", "relative_intensity": null, "raman_active": true, "kinetic_energy": "F 100%"}, {"frequency_cm-1": 206, "symmetry": "Ag", "relative_intensity": null, "raman_active": true, "kinetic_energy": "F 89%"}, {"frequency_cm-1": 210, "symmetry": "Au", "relative_intensity": 12, "raman_active": false, "kinetic_energy": "F 84%"}, {"frequency_cm-1": 235, "symmetry": "Au", "relative_intensity": 61, "raman_active": false, "kinetic_energy": "F 66%, Sb 32%"}, {"frequency_cm-1": 238, "symmetry": "Au", "relative_intensity": 39, "raman_active": false, "kinetic_energy": "F 73%, Sb 26%"}, {"frequency_cm-1": 239, "symmetry": "Ag", "relative_intensity": null, "raman_active": true, "kinetic_energy": "F 74%, Sb 26%"}, {"frequency_cm-1": 244, "symmetry": "Au", "relative_intensity": 14, "raman_active": false, "kinetic_energy": "F 71%, Pd 15%"}, {"frequency_cm-1": 257, "symmetry": "Au", "relative_intensity": 16, "raman_active": false, "kinetic_energy": "F 87%"}, {"frequency_cm-1": 262, "symmetry": "Ag", "relative_intensity": null, "raman_active": true, "kinetic_energy": "F 88%"}, {"frequency_cm-1": 269, "symmetry": "Ag", "relative_intensity": null, "raman_active": true, "kinetic_energy": "F 97%"}, {"frequency_cm-1": 277, "symmetry": "Au", "relative_intensity": 2, "raman_active": false, "kinetic_energy": "F 96%"}, {"frequency_cm-1": 291, "symmetry": "Ag", "relative_intensity": null, "raman_active": true, "kinetic_energy": "F 94%"}, {"frequency_cm-1": 349, "symmetry": "Ag", "relative_intensity": null, "raman_active": true, "kinetic_energy": "F 88%"}, {"frequency_cm-1": 364, "symmetry": "Ag", "relative_intensity": null, "raman_active": true, "kinetic_energy": "F 94%"}, {"frequency_cm-1": 377, "symmetry": "Au", "relative_intensity": 7, "raman_active": false, "kinetic_energy": "F 82%"}, {"frequency_cm-1": 410, "symmetry": "Au", "relative_intensity": 13, "raman_active": false, "kinetic_energy": "F 82%"}, {"frequency_cm-1": 425, "symmetry": "Ag", "relative_intensity": null, "raman_active": true, "kinetic_energy": "F 99%", "motion": "stretches Sb–F"}, {"frequency_cm-1": 487, "symmetry": "Au", "relative_intensity": 100, "raman_active": false, "kinetic_energy": "F 88%", "motion": "stretches Sb–F"}, {"frequency_cm-1": 539, "symmetry": "Au", "relative_intensity": 81, "raman_active": false, "kinetic_energy": "F 91%", "motion": "stretches Sb–F"}, {"frequency_cm-1": 546, "symmetry": "Ag", "relative_intensity": null, "raman_active": true, "kinetic_energy": "F 99%", "motion": "stretches Sb–F"}, {"frequency_cm-1": 628, "symmetry": "Au", "relative_intensity": 17, "raman_active": false, "kinetic_energy": "F 97%", "motion": "stretches Sb–F"}, {"frequency_cm-1": 634, "symmetry": "Ag", "relative_intensity": null, "raman_active": true, "kinetic_energy": "F 98%", "motion": "stretches Sb–F"}, {"frequency_cm-1": 673, "symmetry": "Au", "relative_intensity": 52, "raman_active": false, "kinetic_energy": "F 89%", "motion": "stretches Sb–F"}, {"frequency_cm-1": 675, "symmetry": "Ag", "relative_intensity": null, "raman_active": true, "kinetic_energy": "F 85%, Sb 15%", "motion": "stretches Sb–F"}, {"frequency_cm-1": 683, "symmetry": "Ag", "relative_intensity": null, "raman_active": true, "kinetic_energy": "F 79%, Sb 21%", "motion": "stretches Sb–F"}, {"frequency_cm-1": 683, "symmetry": "Au", "relative_intensity": 77, "raman_active": false, "kinetic_energy": "F 79%, Sb 21%", "motion": "stretches Sb–F"}, {"frequency_cm-1": 689, "symmetry": "Au", "relative_intensity": 56, "raman_active": false, "kinetic_energy": "F 86%", "motion": "stretches Sb–F"}, {"frequency_cm-1": 700, "symmetry": "Ag", "relative_intensity": null, "raman_active": true, "kinetic_energy": "F 84%, Sb 16%", "motion": "stretches Sb–F"}]}, "structure": {"cell": {"a": 5.03, "b": 5.218, "c": 8.489, "alpha": 77.72, "beta": 87.86, "gamma": 70.39}, "sites": [["Pd", "1a", 0, 0, 0], ["Sb", "2i", 0.2307, 0.5333, 0.7255], ["F", "2i", 0.1476, 0.249, 0.2703], ["F", "2i", 0.1584, 0.2784, 0.6251], ["F", "2i", 0.1769, 0.295, 0.9353], ["F", "2i", 0.2924, 0.7576, 0.8764], ["F", "2i", 0.3139, 0.7619, 0.5463], ["F", "2i", 0.3881, 0.6767, 0.2255]], "relaxed_in": "r²SCAN+rVV10", "starting_structure": "a guess, made by putting other elements into another crystal's structure, and relaxing or resizing it with learned potentials"}, "ground_state": {"method": "r²SCAN+rVV10", "program": "dft", "energy_above_hull_meV_per_atom": 49, "magnetic_order": "none"}, "notes_on_the_results": {"notes": ["The second strongest line, at 539 cm⁻¹, is 81% as strong as the strongest, so a small error could make them change places.", "The Born charges, as means over directions and each element's atoms, are 2.05 for Pd, 4.29 for Sb and −0.89 for F. A line's dipole needn't follow from the mean Born charges, since their principal values run from 1.10 to 2.70 for Pd and from −2.09 to −0.42 for F.", "The remaining notes are on the crystal's structure and ground state.", "The crystal lies 49 meV per atom above another structure of this formula, one from our own calculations in space group R-3.", "In our tests on compounds of Rh, Ir, Pd, Pt or Au with oxygen or a halogen, so narrow a gap in r²SCAN+rVV10 was typically 45 to 65% narrower than HSE06's, which may itself be too wide."]}, "run_times": {"this_property": ["r²SCAN+rVV10 finite-difference Γ-point phonons with their ground state (15 atoms, 120 k-points): 3.5 min on 16 vCPUs (AMD EPYC).", "r²SCAN DFPT permittivity and Born charges with their ground state (15 atoms, 120 k-points, further k-points of its own for the field's response): 40 s on 16 vCPUs (AMD EPYC).", "Together these used 66 vCPU-minutes."]}}